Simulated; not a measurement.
{"formula": "La3Ir2Pt2Si4", "space_group": "Immm", "property": "Bader charges", "method": {"name": "r²SCAN, with Bader's analysis of the density", "program": "our DFT code", "known_error": "In our tests on over 100 crystals, our DFT code's and VASP's mean charges of an element differed by 0.01 e in the median, and by about 0.3 e at most, in perchlorates, where our DFT code's match a calculation with all the electrons."}, "notes": ["Sites are numbered by element in the order of the structure's list, and are given only where an element's atoms differ by 0.05 e or more.", "A Bader charge is not an oxidation state: in a salt it's usually smaller, and in an alloy it also counts how the atoms share the space.", "Our own script averages the atoms' charges, and gives any maximum of the density on a bond between two like atoms of a non-metal or metalloid to those atoms.", "Electrons between the atoms, as in an electride, count as an atom's unless the density has a maximum there.", "The values leave out spin–orbit coupling."], "values": {"mean_charges_e": {"La": 1.62, "Ir": -1.39, "Pt": -1.61, "Si": 0.28}, "charges_of_unlike_sites_e": {"La1": 1.58, "La2": 1.65, "Si1": -0.33, "Si2": 0.89}, "mean_basin_volumes_Å3": {"La": 20.4, "Ir": 21.9, "Pt": 26.1, "Si": 15.4}}, "structure": {"cell": {"a": 4.199, "b": 4.207, "c": 24.773}, "sites": [["La", "2a", 0, 0, 0], ["La", "4j", 0.5, 0, 0.3541], ["Ir", "4i", 0, 0, 0.2493], ["Pt", "4j", 0.5, 0, 0.1002], ["Si", "4i", 0, 0, 0.4512], ["Si", "4j", 0.5, 0, 0.1997]], "relaxed_in": "r²SCAN", "starting_structure": "a guess, made by putting other elements into another crystal's structure, and relaxing or resizing it with learned potentials"}, "ground_state": {"method": "r²SCAN", "program": "our DFT code", "energy_above_hull_meV_per_atom": 0, "magnetic_order": "none"}, "run_times": {"this_property": ["Our DFT code, r²SCAN single point with Bader charges (11 atoms, 400 k-points): 58 s on 4 vCPUs (AMD EPYC)."]}}